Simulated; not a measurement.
{"material": "Fm-3m Al(111) on P2₁/c La₂SiO₅(100)", "family": "metals on semiconductors and insulators", "design": {"substrate": "La2SiO5", "film": "Al", "fit": 1}, "method": "One abrupt interface between two stoichiometric slabs in vacuum, at 0 K, with the film strained to the substrate. Indices are on the axes of each space group's standard setting. Each crystal was relaxed beforehand in r²SCAN+rVV10 in VASP. The learned potential PET-MAD ranked its faces and endings, and with D3 chose the arrangement, and but for magnetic metals and some other magnets set the film's thinning and inner displacements and each slab's far face, which DFT holds as they are. r²SCAN+rVV10 in our DFT code (PAW, 480 eV, dipole correction) relaxed up to 6 Å on each side of the interface, and the same atoms of each slab alone, for up to three pairs of endings. The values are those of the pair with the highest work of separation less the cost of its two cuts, which is the potential's less what the bare slabs gain in DFT. Band edges are those of the unstrained bulk crystals in HSE06, plus any spin–orbit shift from r²SCAN in VASP, lined up by the atoms' potentials in each slab's middle, and followed to the interface along any field there.", "check_against_measurements": {"summary": "The barriers were compared with published measurements on 249 pairs, whatever face was measured and with a pair's two barriers related by its measured gap, and were 0.45 eV off for electrons and 0.53 for holes (root mean square), with the largest misses on wide gaps. Their differences between two substrates under one metal beat predicting none, though for electrons only narrowly without the gaps of over 5 eV, but those between two metals on one substrate didn't: they were 0.44 eV off against 0.38, though 70% of those measured at 0.2 eV or more had the right sign. The works were compared with those of 62 pairs, mostly from liquid drops on ceramics or glass and then raised by 28% (the median by which the solid metals' calculated surface energies exceed their liquids' measured surface tensions), and were 0.76 J/m² too high on average, most of all on nitrides, SiC and diamond, and their differences were worse than predicting none (1.04 against 0.54 J/m²). The dipole is unchecked. Where two metals' barriers were calculated to differ by 0.65 eV or more, the measured difference was typically a third of that, so a ranking of metals is the calculation's, and may not hold in real contacts. The 25 electron barriers that were calculated at 0.6 eV or less, with 1.5 eV or more for holes, were 0.5 eV too low on average. About a fifth of the library was added after this comparison: most of its magnets, ordered alloys and semimetals, every crystal of over 24 atoms, and those with Pr, Nd or a noble gas. Eleven electron barriers with those metals, seven of them Cr's, were then 0.77 eV off, or 0.43 without Cr on BN, which was 2.2 eV too low. Three more were stopped unfinished.", "properties": {"electron barrier": {"bar": "missed, with an error in a change of substrate of 0.63 eV, against a bar of 0.40 and 1.31 for predicting no change", "least_change_taken_as_resolved": "0.65 eV"}, "hole barrier": {"bar": "missed, with an error in a change of substrate of 0.80 eV, against a bar of 0.40 and 1.71 for predicting no change", "least_change_taken_as_resolved": "0.8 eV"}}, "failed": {"a barrier's change between two metals on one substrate": "an error of 0.44 eV, against a bar of 0.40 and 0.38 for predicting no change", "work of separation": "an error in a change of 1.04 J/m², against a bar of 0.45 and 0.54 for predicting no change"}}, "known_limit": "Against measurements of liquid metals on crystals with a gap, this method's works of separation did worse than predicting no change. They are those of ideal, clean faces, and can be many times the measured ones, above all on diamond, SiC and nitrides.", "warnings": ["Only those faces of La₂SiO₅ that have small cells were tried, so it may have one of lower energy.", "Nothing tests how far the two crystals would react in time, or whether this interface could be grown. Other faces, endings or oxygen contents can give very different values."], "substrate": {"formula": "La2SiO5", "space_group": "P2_1/c", "lattice_lengths_A": [9.279, 7.502, 7.012], "face": "(100)", "cells_in_the_ending": 1, "outer_planes_before_relaxing": "La₂O₂, O₂ at 0.4 Å, Si₂O₂ at 1.0 Å, O₄ at 2.6 Å", "on_the_relaxed_bare_face": "each element's outermost atom lies at a depth of 0.0 Å for O, 0.1 Å for La and 0.6 Å for Si", "hse06_gap_eV": 6.24, "r2scan_rvv10_gap_without_spin_orbit_coupling_eV": 5.07, "spin_orbit_coupling_included": true, "bare_ionisation_energy_eV": 6.05, "bare_electron_affinity_eV": -0.2}, "film": {"formula": "Al", "space_group": "Fm-3m", "lattice_lengths_A": [3.978, 3.978, 3.978], "face": "(111)", "cells_in_the_ending": 1, "outer_planes_before_relaxing": "Al, Al at 2.3 Å", "note": "The lattice lengths are the unstrained crystal's, and the bare levels the strained film's.", "bare_work_function_eV": 4.13}, "fit": "15 cells of Al(111) on 2 of La₂SiO₅(100), with [13-4] along [01-1], in 105.2 Å² and 282 atoms; the film is strained by +2.6% and −0.3% in the plane and −0.7% along its normal", "values": {"electron_barrier_eV": 2.01, "hole_barrier_eV": 4.23, "work_of_separation_J_per_m2": 1.03, "shortest_distance_across_A": 1.83, "interface_dipole_eV": 2.32}, "standard_errors": {}, "definitions": {"electron_barrier_eV": "The substrate's conduction edge less the Fermi level.", "hole_barrier_eV": "The Fermi level less the substrate's valence edge.", "work_of_separation_J_per_m2": "The energy to part the interface into two relaxed slabs, with the film still strained.", "shortest_distance_across_A": "The shortest distance between an atom of the substrate and one of the film.", "interface_dipole_eV": "How far joining raises the film's levels against the substrate's, from where a common vacuum level puts them."}, "search": ["the learned potential PET-MAD, with D3's dispersion, relaxed 32 placings, and has a work of separation of 1.12 J/m² for this one", "La₂SiO₅ ends, before relaxing and in one cell of its face, in La₂O₂, O₂ at 0.4 Å, Si₂O₂ at 1.0 Å, O₄ at 2.6 Å"], "other_endings": [], "bonding": "shortest distance across 1.83 Å (Al–O, the film's atom first); contacts within 1.17 times their covalent radii and 0.7 Å of both atoms' shortest: Al–O 3.8 per nm² at 1.83–1.84 Å, Al–La 9.5 per nm² at 3.20–3.80 Å", "structure": {"cell_A": [[7.012, 7.502, 0.0], [-7.012, 7.502, 0.0], [0.0, 0.0, 51.84]], "symbols": "O O La La O O Si Si O O O O O O La La La La O O O O O O Si Si O O La La O O O O La La O O Si Si O O O O O O La La La La O O O O O O Si Si O O La La O O O O La La O O Si Si O O O O O O La La La La O O O O O O Si Si O O La La O O O O La La O O Si Si O O O O O O La La La La O O O O O O Si Si O O La La O O O O La La O O Si Si O O O O O O La La La La O O O O O O Si Si O O La La O O O O La La O O Si Si O O O O O O La La La La O O O O O O Si Si O O La La O O Al Al Al Al Al Al Al Al Al Al Al Al Al Al Al Al Al Al Al Al Al Al Al Al Al Al Al Al Al Al Al Al Al Al Al Al Al Al Al Al Al Al Al Al Al Al Al Al Al Al Al Al Al Al Al Al Al Al Al Al Al Al Al Al Al Al Al Al Al Al Al Al Al Al Al Al Al Al Al Al Al Al Al Al Al Al Al Al Al Al", "substrate_atoms": 192, "positions_from_the_learned_potential_A": [[-3.82, 9.56, 6.68], [-0.32, 9.19, 6.69], [3.08, 4.42, 6.66], [-0.43, 14.33, 6.66], [-1.63, 11.69, 6.64], [1.88, 7.06, 6.64], [-4.02, 8.07, 7.27], [-0.51, 10.67, 7.27], [0.81, 4.18, 7.31], [4.32, 7.07, 7.31], [-4.26, 8.32, 8.91], [-0.76, 10.43, 8.92], [3.13, 4.63, 8.91], [-0.37, 14.11, 8.91], [0.79, 4.69, 9.79], [4.3, 6.56, 9.79], [-2.99, 10.24, 10.04], [0.52, 1.01, 10.04], [1.76, 2.82, 10.92], [-1.75, 8.43, 10.92], [2.02, 6.49, 10.99], [-1.49, 12.26, 10.99], [-2.89, 10.72, 12.5], [-6.4, 8.03, 12.5], [1.83, 6.92, 12.55], [-1.68, 11.84, 12.55], [-0.41, 10.97, 13.13], [-3.92, 7.78, 13.13], [1.92, 2.6, 13.35], [-1.58, 8.66, 13.35], [1.59, 5.65, 13.51], [5.09, 5.61, 13.51], [0.29, 1.86, 15.14], [-3.22, 9.4, 15.14], [-0.05, 12.41, 15.3], [3.46, 6.35, 15.3], [2.29, 4.03, 15.52], [5.79, 7.22, 15.52], [0.05, 0.58, 16.09], [-3.46, 10.67, 16.09], [-2.25, 11.78, 16.15], [1.26, 6.97, 16.15], [-0.15, 8.5, 17.67], [-3.66, 10.26, 17.67], [0.12, 4.7, 17.73], [3.62, 6.55, 17.73], [-2.15, 12.19, 18.62], [1.36, 6.57, 18.62], [1.06, 2.82, 18.82], [-2.44, 8.44, 18.82], [-1.2, 10.3, 19.71], [-4.71, 8.45, 19.71], [6.07, 6.51, 19.77], [2.57, 4.74, 19.77], [1.16, 3.22, 21.3], [-2.35, 8.03, 21.3], [5.88, 6.92, 21.35], [2.37, 4.34, 21.35], [-3.38, 10.97, 21.92], [0.13, 0.28, 21.92], [-1.04, 10.1, 22.14], [-4.55, 8.66, 22.14], [-1.37, 13.15, 22.3], [2.13, 5.61, 22.3], [-2.68, 9.36, 23.93], [0.83, 1.89, 23.93], [4.0, 4.91, 24.09], [0.5, 6.35, 24.09], [-0.67, 11.53, 24.31], [2.83, 7.22, 24.31], [-2.91, 8.09, 24.89], [0.59, 3.17, 24.89], [1.8, 4.28, 24.94], [5.31, 6.97, 24.94], [-3.11, 8.48, 26.47], [0.4, 2.76, 26.47], [4.16, 4.71, 26.53], [0.66, 6.54, 26.52], [1.89, 4.7, 27.4], [5.38, 6.56, 27.4], [-1.89, 10.33, 27.61], [-5.4, 8.41, 27.63], [-4.16, 10.29, 28.47], [-0.62, 8.45, 28.45], [3.1, 6.5, 28.64], [-0.43, 12.29, 28.64], [-1.82, 10.7, 30.13], [-5.31, 7.92, 30.23], [2.94, 7.0, 30.2], [-0.6, 11.8, 30.21], [0.68, 3.2, 30.52], [-2.8, 8.04, 30.47], [-4.07, 10.22, 30.81], [-0.55, 8.54, 30.81], [2.72, 5.69, 31.14], [-0.97, 13.09, 31.14], [3.19, 9.56, 6.68], [-0.32, 1.68, 6.69], [-3.93, 4.42, 6.66], [-0.43, 6.83, 6.66], [-1.63, 4.18, 6.64], [-5.14, 7.06, 6.64], [3.0, 8.07, 7.27], [-0.51, 3.17, 7.27], [0.81, 11.68, 7.31], [-2.7, 7.07, 7.31], [2.75, 8.32, 8.91], [-0.76, 2.93, 8.92], [-3.88, 4.63, 8.91], [-0.37, 6.61, 8.91], [0.79, 12.2, 9.79], [-2.71, 6.56, 9.79], [4.02, 10.24, 10.04], [0.52, 8.51, 10.04], [1.76, 10.32, 10.92], [5.26, 8.43, 10.92], [-4.99, 6.49, 10.99], [-1.49, 4.76, 10.99], [-2.89, 3.22, 12.5], [0.61, 8.03, 12.5], [-5.18, 6.92, 12.55], [-1.68, 4.34, 12.55], [-0.41, 3.47, 13.13], [3.09, 7.78, 13.13], [1.92, 10.1, 13.35], [5.43, 8.66, 13.35], [1.59, 13.15, 13.51], [-1.92, 5.61, 13.51], [0.29, 9.36, 15.14], [3.79, 9.4, 15.14], [-0.05, 4.91, 15.3], [-3.55, 6.35, 15.3], [2.29, 11.53, 15.52], [-1.22, 7.22, 15.52], [0.05, 8.09, 16.09], [3.55, 10.67, 16.09], [-2.25, 4.28, 16.15], [-5.75, 6.97, 16.15], [-0.15, 0.99, 17.67], [3.36, 10.26, 17.67], [0.12, 12.2, 17.73], [-3.39, 6.55, 17.73], [-2.15, 4.69, 18.62], [-5.66, 6.57, 18.62], [1.06, 10.32, 18.82], [4.57, 8.44, 18.82], [-1.2, 2.8, 19.71], [2.3, 8.45, 19.71], [-0.94, 6.51, 19.77], [2.57, 12.25, 19.77], [1.16, 10.72, 21.3], [4.66, 8.03, 21.3], [-1.13, 6.92, 21.35], [2.37, 11.84, 21.35], [3.64, 10.97, 21.92], [0.13, 7.78, 21.92], [-1.04, 2.6, 22.14], [2.47, 8.66, 22.14], [-1.37, 5.65, 22.3], [-4.88, 5.61, 22.3], [4.34, 9.36, 23.93], [0.83, 9.4, 23.93], [-3.01, 4.91, 24.09], [0.5, 13.85, 24.09], [-0.67, 4.03, 24.31], [-4.18, 7.22, 24.31], [4.1, 8.09, 24.89], [0.59, 10.67, 24.89], [1.8, 11.78, 24.94], [-1.7, 6.97, 24.94], [3.91, 8.49, 26.46], [0.4, 10.27, 26.47], [-2.85, 4.7, 26.53], [0.66, 14.05, 26.53], [1.88, 12.2, 27.4], [-1.62, 6.56, 27.4], [-1.88, 2.84, 27.61], [1.62, 8.42, 27.59], [2.86, 10.32, 28.48], [-0.64, 0.93, 28.5], [-3.92, 6.46, 28.63], [-0.4, 4.77, 28.62], [-1.81, 3.26, 30.15], [1.68, 8.07, 30.13], [-3.97, 6.95, 30.2], [-0.51, 4.27, 30.19], [0.67, 10.88, 30.62], [4.15, 8.01, 30.6], [2.95, 10.31, 30.81], [-0.58, 0.98, 30.84], [-3.87, 5.65, 31.18], [-0.56, 5.58, 31.15], [3.91, 4.77, 45.2], [-1.7, 11.43, 42.9], [-1.71, 13.08, 40.62], [3.9, 4.74, 38.34], [-1.69, 11.4, 36.09], [-1.42, 13.07, 32.92], [-1.7, 9.77, 45.2], [-0.3, 8.93, 42.9], [-0.3, 10.58, 40.62], [-1.71, 9.74, 38.34], [-0.3, 8.84, 36.07], [-0.29, 10.47, 33.84], [-0.3, 7.27, 45.2], [1.1, 6.43, 42.9], [1.1, 8.08, 40.62], [-0.3, 7.24, 38.34], [1.1, 6.33, 36.02], [1.12, 7.94, 33.78], [1.1, 4.77, 45.2], [2.5, 3.93, 42.9], [2.5, 5.57, 40.62], [1.1, 4.74, 38.34], [2.5, 3.91, 36.06], [2.62, 5.63, 32.97], [-4.51, 9.77, 45.2], [-3.1, 8.93, 42.9], [-3.11, 10.58, 40.62], [-4.51, 9.74, 38.34], [-3.11, 8.89, 36.08], [-3.02, 10.79, 33.85], [-3.11, 7.27, 45.2], [-1.7, 6.43, 42.9], [-1.71, 8.08, 40.62], [-3.11, 7.24, 38.34], [-1.69, 6.33, 36.05], [-1.83, 7.92, 33.85], [-1.7, 4.77, 45.2], [-0.3, 3.93, 42.9], [-0.3, 5.57, 40.62], [-1.71, 4.74, 38.34], [-0.31, 3.89, 36.03], [-0.47, 5.6, 32.98], [-0.3, 2.27, 45.2], [1.1, 1.43, 42.9], [1.1, 3.07, 40.62], [-0.3, 2.24, 38.34], [1.11, 1.42, 36.12], [1.08, 3.29, 33.76], [-5.91, 7.27, 45.2], [-4.51, 6.43, 42.9], [-4.51, 8.08, 40.62], [-5.91, 7.24, 38.34], [-4.46, 6.4, 36.06], [-4.58, 8.25, 33.79], [2.5, 12.27, 45.2], [-3.1, 3.93, 42.9], [-3.11, 5.57, 40.62], [2.5, 12.24, 38.34], [-3.08, 3.9, 36.08], [-3.44, 5.64, 32.97], [3.91, 9.77, 45.2], [5.31, 8.93, 42.9], [-1.71, 3.07, 40.62], [3.9, 9.74, 38.34], [5.28, 8.89, 36.09], [-1.76, 3.16, 33.73], [5.31, 7.27, 45.2], [-0.3, 13.93, 42.9], [-0.3, 0.57, 40.62], [5.31, 7.24, 38.34], [-0.33, 13.87, 36.13], [-0.31, 0.55, 33.98], [-0.3, 12.27, 45.2], [1.1, 11.43, 42.9], [1.1, 13.08, 40.62], [-0.3, 12.24, 38.34], [1.09, 11.36, 36.13], [1.06, 13.04, 33.96], [1.1, 9.77, 45.2], [2.5, 8.93, 42.9], [2.5, 10.58, 40.62], [1.1, 9.74, 38.34], [2.51, 8.82, 36.09], [2.5, 10.54, 33.97], [2.5, 7.27, 45.2], [3.91, 6.43, 42.9], [3.9, 8.08, 40.62], [2.5, 7.24, 38.34], [3.91, 6.34, 35.98], [3.96, 8.01, 33.74]], "relaxed_positions_A": [[-3.82, 9.56, 6.68], [-0.32, 9.19, 6.69], [3.08, 4.42, 6.66], [-0.43, 14.33, 6.66], [-1.63, 11.69, 6.64], [1.88, 7.06, 6.64], [-4.02, 8.07, 7.27], [-0.51, 10.67, 7.27], [0.81, 4.18, 7.31], [4.32, 7.07, 7.31], [-4.26, 8.32, 8.91], [-0.76, 10.43, 8.92], [3.13, 4.63, 8.91], [-0.37, 14.11, 8.91], [0.79, 4.69, 9.79], [4.3, 6.56, 9.79], [-2.99, 10.24, 10.04], [0.52, 1.01, 10.04], [1.76, 2.82, 10.92], [-1.75, 8.43, 10.92], [2.02, 6.49, 10.99], [-1.49, 12.26, 10.99], [-2.89, 10.72, 12.5], [-6.4, 8.03, 12.5], [1.83, 6.92, 12.55], [-1.68, 11.84, 12.55], [-0.41, 10.97, 13.13], [-3.92, 7.78, 13.13], [1.92, 2.6, 13.35], [-1.58, 8.66, 13.35], [1.59, 5.65, 13.51], [5.09, 5.61, 13.51], [0.29, 1.86, 15.14], [-3.22, 9.4, 15.14], [-0.05, 12.41, 15.3], [3.46, 6.35, 15.3], [2.29, 4.03, 15.52], [5.79, 7.22, 15.52], [0.05, 0.58, 16.09], [-3.46, 10.67, 16.09], [-2.25, 11.78, 16.15], [1.26, 6.97, 16.15], [-0.15, 8.5, 17.67], [-3.66, 10.26, 17.67], [0.12, 4.7, 17.73], [3.62, 6.55, 17.73], [-2.15, 12.19, 18.62], [1.36, 6.57, 18.62], [1.06, 2.82, 18.82], [-2.44, 8.44, 18.82], [-1.2, 10.3, 19.71], [-4.71, 8.45, 19.71], [6.07, 6.51, 19.77], [2.57, 4.74, 19.77], [1.16, 3.22, 21.3], [-2.35, 8.03, 21.3], [5.88, 6.92, 21.35], [2.37, 4.34, 21.35], [-3.38, 10.97, 21.92], [0.13, 0.28, 21.92], [-1.04, 10.1, 22.14], [-4.55, 8.66, 22.14], [-1.37, 13.15, 22.3], [2.13, 5.61, 22.3], [-2.68, 9.36, 23.93], [0.83, 1.89, 23.93], [4.0, 4.91, 24.09], [0.5, 6.35, 24.09], [-0.67, 11.53, 24.31], [2.83, 7.22, 24.31], [-2.91, 8.09, 24.89], [0.59, 3.17, 24.89], [1.8, 4.28, 24.94], [5.31, 6.97, 24.94], [-3.11, 8.49, 26.47], [0.4, 2.75, 26.47], [4.16, 4.7, 26.52], [0.66, 6.55, 26.51], [1.88, 4.69, 27.41], [5.38, 6.56, 27.41], [-1.89, 10.33, 27.63], [-5.39, 8.41, 27.67], [-4.15, 10.31, 28.46], [-0.62, 8.44, 28.45], [3.09, 6.48, 28.63], [-0.43, 12.32, 28.64], [-1.81, 10.71, 30.12], [-5.31, 7.9, 30.21], [2.95, 6.99, 30.19], [-0.59, 11.82, 30.2], [0.69, 3.21, 30.46], [-2.79, 8.04, 30.44], [-4.06, 10.22, 30.83], [-0.53, 8.55, 30.83], [2.74, 5.71, 31.16], [-0.96, 13.09, 31.16], [3.19, 9.56, 6.68], [-0.32, 1.68, 6.69], [-3.93, 4.42, 6.66], [-0.43, 6.83, 6.66], [-1.63, 4.18, 6.64], [-5.14, 7.06, 6.64], [3.0, 8.07, 7.27], [-0.51, 3.17, 7.27], [0.81, 11.68, 7.31], [-2.7, 7.07, 7.31], [2.75, 8.32, 8.91], [-0.76, 2.93, 8.92], [-3.88, 4.63, 8.91], [-0.37, 6.61, 8.91], [0.79, 12.2, 9.79], [-2.71, 6.56, 9.79], [4.02, 10.24, 10.04], [0.52, 8.51, 10.04], [1.76, 10.32, 10.92], [5.26, 8.43, 10.92], [-4.99, 6.49, 10.99], [-1.49, 4.76, 10.99], [-2.89, 3.22, 12.5], [0.61, 8.03, 12.5], [-5.18, 6.92, 12.55], [-1.68, 4.34, 12.55], [-0.41, 3.47, 13.13], [3.09, 7.78, 13.13], [1.92, 10.1, 13.35], [5.43, 8.66, 13.35], [1.59, 13.15, 13.51], [-1.92, 5.61, 13.51], [0.29, 9.36, 15.14], [3.79, 9.4, 15.14], [-0.05, 4.91, 15.3], [-3.55, 6.35, 15.3], [2.29, 11.53, 15.52], [-1.22, 7.22, 15.52], [0.05, 8.09, 16.09], [3.55, 10.67, 16.09], [-2.25, 4.28, 16.15], [-5.75, 6.97, 16.15], [-0.15, 0.99, 17.67], [3.36, 10.26, 17.67], [0.12, 12.2, 17.73], [-3.39, 6.55, 17.73], [-2.15, 4.69, 18.62], [-5.66, 6.57, 18.62], [1.06, 10.32, 18.82], [4.57, 8.44, 18.82], [-1.2, 2.8, 19.71], [2.3, 8.45, 19.71], [-0.94, 6.51, 19.77], [2.57, 12.25, 19.77], [1.16, 10.72, 21.3], [4.66, 8.03, 21.3], [-1.13, 6.92, 21.35], [2.37, 11.84, 21.35], [3.64, 10.97, 21.92], [0.13, 7.78, 21.92], [-1.04, 2.6, 22.14], [2.47, 8.66, 22.14], [-1.37, 5.65, 22.3], [-4.88, 5.61, 22.3], [4.34, 9.36, 23.93], [0.83, 9.4, 23.93], [-3.01, 4.91, 24.09], [0.5, 13.85, 24.09], [-0.67, 4.03, 24.31], [-4.18, 7.22, 24.31], [4.1, 8.09, 24.89], [0.59, 10.67, 24.89], [1.8, 11.78, 24.94], [-1.7, 6.97, 24.94], [3.91, 8.5, 26.46], [0.4, 10.27, 26.47], [-2.84, 4.7, 26.52], [0.66, 14.07, 26.52], [1.88, 12.2, 27.4], [-1.62, 6.57, 27.41], [-1.88, 2.84, 27.63], [1.62, 8.42, 27.62], [2.87, 10.33, 28.47], [-0.64, 0.93, 28.49], [-3.91, 6.43, 28.64], [-0.4, 4.8, 28.61], [-1.81, 3.28, 30.14], [1.69, 8.06, 30.12], [-3.96, 6.95, 30.2], [-0.5, 4.28, 30.17], [0.69, 10.9, 30.59], [4.17, 8.01, 30.55], [2.96, 10.3, 30.83], [-0.56, 1.0, 30.85], [-3.85, 5.67, 31.21], [-0.54, 5.57, 31.17], [3.91, 4.76, 45.23], [-1.7, 11.41, 42.93], [-1.7, 13.06, 40.66], [3.91, 4.72, 38.37], [-1.69, 11.38, 36.13], [-1.45, 13.06, 32.93], [-1.7, 9.76, 45.23], [-0.3, 8.91, 42.93], [-0.3, 10.56, 40.66], [-1.7, 9.73, 38.37], [-0.3, 8.84, 36.11], [-0.29, 10.52, 33.85], [-0.3, 7.26, 45.23], [1.1, 6.41, 42.93], [1.1, 8.06, 40.66], [-0.3, 7.22, 38.37], [1.1, 6.33, 36.03], [1.13, 7.98, 33.78], [1.1, 4.76, 45.23], [2.51, 3.91, 42.93], [2.5, 5.56, 40.66], [1.1, 4.72, 38.37], [2.5, 3.9, 36.11], [2.6, 5.63, 32.99], [-4.51, 9.76, 45.23], [-3.1, 8.91, 42.93], [-3.11, 10.56, 40.66], [-4.51, 9.73, 38.37], [-3.11, 8.87, 36.11], [-3.03, 10.75, 33.86], [-3.1, 7.26, 45.23], [-1.7, 6.41, 42.93], [-1.7, 8.06, 40.66], [-3.11, 7.22, 38.37], [-1.7, 6.32, 36.07], [-1.8, 7.96, 33.85], [-1.7, 4.76, 45.23], [-0.3, 3.91, 42.93], [-0.3, 5.56, 40.66], [-1.7, 4.72, 38.37], [-0.31, 3.88, 36.07], [-0.44, 5.59, 33.0], [-0.3, 2.26, 45.23], [1.1, 1.41, 42.93], [1.1, 3.06, 40.66], [-0.3, 2.22, 38.37], [1.11, 1.39, 36.13], [1.09, 3.22, 33.77], [-5.91, 7.26, 45.23], [-4.5, 6.41, 42.93], [-4.51, 8.06, 40.66], [-5.91, 7.22, 38.37], [-4.47, 6.37, 36.1], [-4.57, 8.2, 33.8], [2.51, 12.26, 45.23], [-3.1, 3.91, 42.93], [-3.11, 5.56, 40.66], [2.5, 12.23, 38.37], [-3.09, 3.89, 36.14], [-3.38, 5.66, 33.0], [3.91, 9.76, 45.23], [5.31, 8.91, 42.93], [-1.7, 3.06, 40.66], [3.91, 9.73, 38.37], [5.29, 8.87, 36.12], [-1.75, 3.14, 33.75], [5.31, 7.26, 45.23], [-0.3, 13.91, 42.93], [-0.3, 0.56, 40.66], [5.31, 7.22, 38.37], [-0.32, 13.85, 36.17], [-0.3, 0.51, 34.0], [-0.3, 12.26, 45.23], [1.1, 11.41, 42.93], [1.1, 13.06, 40.66], [-0.3, 12.23, 38.37], [1.09, 11.35, 36.17], [1.07, 13.02, 33.93], [1.1, 9.76, 45.23], [2.51, 8.91, 42.93], [2.5, 10.56, 40.66], [1.1, 9.73, 38.37], [2.5, 8.82, 36.12], [2.5, 10.56, 33.98], [2.51, 7.26, 45.23], [3.91, 6.41, 42.93], [3.91, 8.06, 40.66], [2.5, 7.22, 38.37], [3.91, 6.33, 36.04], [3.96, 8.01, 33.77]], "largest_force_eV_per_A": 0.013}, "run_times": ["structure search with the learned potential PET-MAD and D3 (282 atoms): 591 s on 16 vCPUs (AMD EPYC).", "r²SCAN+rVV10 potentials and edges of a bulk crystal in our DFT code (32 atoms): 19 s on 16 vCPUs (Intel Xeon).", "HSE06 band edges of a bulk crystal in our DFT code (32 atoms): 12 s on 60 vCPUs (AMD EPYC).", "r²SCAN+rVV10 relaxation of a slab in our DFT code, 3 runs (90 to 282 atoms): 23 to 993 s each on 16 vCPUs (AMD EPYC).", "r²SCAN+rVV10 single point of a slab in our DFT code, 2 runs (192 to 282 atoms): 315 to 380 s each on 60 vCPUs (AMD EPYC, Intel Xeon).", "r²SCAN+rVV10 single point of a slab in our DFT code (90 atoms): 26 s on 16 vCPUs (AMD EPYC)."]}